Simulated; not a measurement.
{"formula": "Sr8In3", "space_group": "P-1", "property": "magnetic ground state among collinear orders", "method": {"name": "r²SCAN", "program": "dft", "known_error": "On metals with no moment on V to Ni or in an f shell in our tests, it told rightly whether a magnet has a net moment or is an antiferromagnet in 4 of 7, gave moments to 7 of 18 that have no magnetic order, and made weak magnets' moments several times too large. Its competing phases and elements may have used any of our builds. Put on one zero, their energies agreed within 0.13 meV per atom in nine of ten, but about one magnetic run in fifty ended in another state."}, "notes": ["The moments are spins alone, and a site's is that within a sphere whose radius is about 0.4 of its atom's shortest bond.", "A label such as Sr3 counts that element's sites, in the structure's order."], "caution": "Some of these results are doubtful; see the notes after them.", "values": {"magnetic_order": "antiferromagnetic", "kind_of_order_is_decided_in_this_method": true, "net_moment_μB_per_formula_unit": 0.0, "site_moments_μB": {"Sr3": [0.04, -0.04], "Sr4": [0.04, -0.04], "Sr7": [0.04, -0.04], "Sr8": [0.04, -0.04], "In2": [0.17, -0.17], "In3": [0.08, -0.08]}, "list_of_orders": [{"order": "the ground state's order (spins opposed in none of the In2–In2 pairs at 10.29 Å, none at 10.33 Å and all at 10.41 Å)", "energy_meV_per_magnetic_atom": -14.2}, {"order": "spins opposed in all of the In2–In2 pairs at 10.29 Å, all at 10.33 Å and all at 10.41 Å", "energy_meV_per_magnetic_atom": -4.8}, {"order": "spins opposed in none of the In2–In2 pairs at 10.29 Å, all at 10.33 Å and none at 10.41 Å", "energy_meV_per_magnetic_atom": -0.8}, {"order": "spins opposed in all of the In2–In2 pairs at 10.29 Å, none at 10.33 Å and none at 10.41 Å", "energy_meV_per_magnetic_atom": -0.2}, {"order": "parallel spins", "energy_meV_per_magnetic_atom": 0}]}, "structure": {"cell": {"a": 10.285, "b": 10.329, "c": 10.41, "alpha": 98.99, "beta": 101.01, "gamma": 119.85}, "sites": [["Sr", "2i", 0.0324, 0.7002, 0.1478], ["Sr", "2i", 0.0477, 0.7139, 0.7964], ["Sr", "2i", 0.1713, 0.1208, 0.3888], ["Sr", "2i", 0.2015, 0.4929, 0.6102], ["Sr", "2i", 0.275, 0.1512, 0.8003], ["Sr", "2i", 0.3775, 0.4012, 0.1499], ["Sr", "2i", 0.4178, 0.7665, 0.3955], ["Sr", "2i", 0.4654, 0.0617, 0.1706], ["In", "1a", 0, 0, 0], ["In", "1h", 0.5, 0.5, 0.5], ["In", "2i", 0.1773, 0.8406, 0.5278], ["In", "2i", 0.327, 0.6647, 0]], "relaxed_in": "r²SCAN", "starting_structure": "a guess, made by putting other elements into another crystal's structure, and relaxing or resizing it with learned potentials"}, "ground_state": {"method": "r²SCAN", "program": "dft", "energy_above_hull_meV_per_atom": 2}, "notes_on_the_results": {"notes": ["By their coarse meshes of k-points, the list's energies can be several meV off.", "Spins are parallel out to 10.33 Å, and opposed in all of the In2–In2 pairs at 10.41 Å and in all at 11.86 Å. The spins form alternating (001) layers, 9.8 Å apart. DFT often gives a metal weak moments that the real one lacks, so this one's may not be real.", "This is the lowest state found from nine collinear starts. The list's distances and energies, per magnetic atom, are from rougher runs with fewer k-points, on the structure relaxed from parallel spins. With the full k-points, and relaxed only where that promised a gain, this state lies 15.2 meV per magnetic atom below parallel spins. Relaxing this order promised next to no gain, so its structure is the one to which the parallel start relaxed. The list leaves out further states, from +5.0 up. The atoms that count as magnetic here are 1/6 of the In."]}}